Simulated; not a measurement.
{"title": "Diffusion of Rh through MoSi₂, as an interstitial", "series": ["Guests in MoSi₂, between the sites", "Rh in silicides, between the sites"], "method": "Plane-wave PAW DFT in our DFT code, in a neutral periodic cell of the ideal crystal, of fixed size, at 0 K, with no zero-point energy or spin–orbit coupling. The learned potential PET-OMat-S 1.0 proposed starting structures, and gives none of the values. r²SCAN relaxed them with quicker settings: a 2×2×2 k-mesh, a smearing of 0.2 eV, coarser grids, larger cores for a host's late metals, and plane waves that fade out around 390 eV. r²SCAN's energies are single points at those structures, on a 5×5×5 mesh (interpolated from a coarser one) with that cutoff at 450 eV and a search for lower electronic and magnetic states, and are extrapolated from a smearing of 0.1 eV to none. PBEsol, RPBE and optB86b-vdW gave single points on the coarse mesh, with spin only where r²SCAN has moments and with those structures stretched to each one's own lattice, and take r²SCAN's correction for the mesh.", "search": "The potential found 8 forms and tried 54 paths between them. r²SCAN then made 11 relaxations, screened the saddles that could matter by single points, and made 7 climbing-image elastic bands, from bent starts. No saddle's vibrations were calculated. The search lets the guest push out a host atom that stays near, but adds no other defect to the ideal crystal. This is diffusion through the perfect lattice, while in a real film grain boundaries are often much faster.", "definitions": "The migration barrier is the highest saddle of the lowest path found on which the guest can travel without end, over the defect's lowest form. The highest saddle over the guest's own element is the solution energy plus the barrier. The guest comes from face-centred cubic Rh. A relaxation volume is by how much the defect would swell the crystal at a fixed shape (which the bulk modulus also assumes), and directions are on the conventional cell's three axes.", "known_errors": "Interstitials' barriers in compounds haven't been checked against measurements. In tests, a final mesh 1.6 times as dense moved 9 barriers by 0.01 eV on average (0.4% of their size, and 0.03 eV at most), and 21 vacancies' formation energies by 0.03 eV on average (1.4% of their size, and 0.13 eV at most). Cells of twice the size moved 14 barriers by 0.09 eV on average (3.0% of their size, and 0.39 eV at most), and 12 vacancies' formation energies by 0.07 eV on average (2.3% of their size, and 0.29 eV at most). VASP in our DFT code's place moved 7 barriers by 0.01 eV on average (0.3% of their size, and 0.02 eV at most), and 4 vacancies' formation energies by 0.01 eV on average (0.3% of their size, and 0.02 eV at most). The search can miss a lower path or form. Of 53 routes that a test searched again, twice as hard and with other potentials, 4 ended with a saddle or a resting form over 0.1 eV lower, and 2 with one that much higher, by up to 23% of the barrier. ", "host": {"name": "MoSi₂", "structure": "tetragonal MoSi₂ type", "space_group": "I4/mmm (139)", "r²SCAN lattice constants, Å": [3.202, 3.202, 7.819], "r²SCAN bulk modulus, GPa": 219, "supercell": "192 sites, at least 15.01 Å from their images", "formation energy, eV per atom": {"r²SCAN": -0.47, "PBEsol": -0.6, "RPBE": -0.46, "optB86b-vdW": -0.46}, "r²SCAN mean Bader charges, e": {"Mo": 0.15, "Si": -0.08}, "r²SCAN chemical potentials, in eV from the pure elements'": {"Mo-rich": {"Mo": 0.0, "Si": -0.71}, "Si-rich": {"Mo": -1.41, "Si": 0.0}}}, "values": {"migration barrier, eV": {"r²SCAN": 3.07, "PBEsol": 3.05, "RPBE": 2.92, "optB86b-vdW": 2.98}, "solution energy, eV": {"r²SCAN": 3.78, "PBEsol": 3.82, "RPBE": 3.52, "optB86b-vdW": 3.52}, "highest saddle over the guest's own element, eV": {"r²SCAN": 6.85, "PBEsol": 6.86, "RPBE": 6.43, "optB86b-vdW": 6.5}, "directions": "That barrier is for travel within the (0 0 1) plane or any equivalent.", "migration barrier in all three dimensions (an upper bound), eV": {"r²SCAN": 3.71, "PBEsol": 3.55, "RPBE": 3.39, "optB86b-vdW": 3.44}, "agreement": "r²SCAN, PBEsol, RPBE and optB86b-vdW put the migration barrier from 2.92 to 3.07 eV, a spread of 5% of r²SCAN's value."}, "rates": {"about": "Each is log₁₀ of a rate in s⁻¹, as ν exp(−E/kT) with that functional's energy. ν is 5.3 THz, the frequency in a sine-shaped well of the limiting hop's r²SCAN height, length and mass. That leaves out the entropy and the number of equivalent hops, which can add two or more decades, and an error of 0.1 eV is 0.75 decades at 400 °C.", "one interstitial's passages over the highest saddle": {"100 °C": {"r²SCAN": -28.8, "PBEsol": -28.4, "RPBE": -26.7, "optB86b-vdW": -27.5}, "400 °C": {"r²SCAN": -10.3, "PBEsol": -10.1, "RPBE": -9.1, "optB86b-vdW": -9.6}, "800 °C": {"r²SCAN": -1.7, "PBEsol": -1.6, "RPBE": -1.0, "optB86b-vdW": -1.3}}}, "the lowest form, in r²SCAN": {"form": "The guest lies off the sites, 1.73 Å from the nearest.", "guest's nearest atoms' distances, Å": {"Si": [2.14, 2.14, 2.14, 2.14], "Mo": [2.66, 2.66, 2.66, 2.67]}, "guest's Bader charge, e": -2.7, "guest's Bader volume, Å³": 18.9, "guest's moment, μB": 0.0, "relaxation volume, Å³": 25.6, "atoms around the guest (x y z from it, Å)": "Si 0.00 -2.02 0.71; Si 2.02 0.00 -0.71; Si 0.00 2.02 0.71; Si -2.02 0.00 -0.71; Mo 0.00 1.70 -2.05; Mo -1.70 0.00 2.05; Mo 1.70 0.00 2.05; Mo 0.00 -1.70 -2.05"}, "the highest saddle, in r²SCAN": {"on a hop in which": "the guest moves 2.26 Å", "guest's nearest atoms' distances, Å": {"Si": [2.13, 2.17, 2.45, 2.5], "Mo": [2.44, 2.71, 2.74]}, "guest's moment, μB": 0.0, "relaxation volume, Å³": 26.5, "atoms around the guest (x y z from it, Å)": "Si -0.99 1.85 -0.34; Si 0.84 -1.55 -1.27; Mo 0.86 -1.47 1.75; Si 2.41 0.26 0.32; Si 1.09 1.94 -1.14; Mo -0.92 0.34 -2.53; Mo 0.78 2.07 1.62; Si -2.35 -1.23 -1.08; Si -0.79 0.31 2.74; Si -0.82 -2.85 0.27; Mo -2.42 -1.28 1.54; Mo 2.39 0.31 -2.41"}, "path": {"about": "Energies here are r²SCAN's with the quicker settings, over form A, which is the lowest with the final ones. These hops can be repeated without end, and each round advances the guest by 2.26 Å along [1 1 0] on average.", "forms": {"A": {"energy, eV": 0.0, "form": "The guest lies off the sites, 1.73 Å from the nearest."}}, "hops": [{"from": "A", "to": "A", "in which": "the guest moves 2.26 Å", "top, eV": 3.02}]}, "run_times": ["r²SCAN relaxation of the perfect supercell, in our DFT code (192 atoms): 129 s on 16 vCPUs (AMD EPYC).", "r²SCAN single points at the full cutoff, on the fine mesh with a search for lower electronic states, and on the coarse mesh, in our DFT code, 4 runs (192 to 193 atoms): 718 to 2,089 s each on 32 vCPUs (AMD EPYC, AMD EPYC 9755, Intel Xeon).", "single points in PBEsol, RPBE, optB86b-vdW, in our DFT code, 2 runs (192 to 193 atoms): 216 to 1,397 s each on 8 vCPUs (AMD EPYC, AMD EPYC 9755).", "relaxations of a reference crystal or molecule in each functional, in our DFT code, 8 runs (1 to 8 atoms): 5 to 59 s each on 8 vCPUs (AMD EPYC).", "a search for forms and paths with the learned potential PET-OMat-S 1.0, which only proposes structures (193 atoms): 1,277 s on 8 vCPUs (AMD EPYC).", "a stretch of the search for the lowest path, which is many r²SCAN relaxations and elastic bands, in our DFT code, 4 runs (193 atoms): 2,308 to 3,900 s each on 16 vCPUs (AMD EPYC, Intel Xeon)."]}